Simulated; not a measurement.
{"formula": "Sc4SiSe3", "space_group": "P2/c", "property": "Bader charges", "method": {"name": "r²SCAN, with Bader's analysis of the density", "program": "our DFT code", "known_error": "In our tests on over 100 crystals, our DFT code's and VASP's mean charges of an element differed by 0.01 e in the median, and by about 0.3 e at most, in perchlorates, where our DFT code's match a calculation with all the electrons."}, "notes": ["A Bader charge is not an oxidation state: in a salt it's usually smaller, and in an alloy it also counts how the atoms share the space.", "Our own script averages the atoms' charges, and gives any maximum of the density on a bond between two like atoms of a non-metal or metalloid to those atoms.", "Electrons between the atoms, as in an electride, count as an atom's unless the density has a maximum there."], "caution": "The crystal's structure or ground state is in some doubt; see the notes after the results.", "structure": {"cell": {"a": 6.739, "b": 7.744, "c": 6.672, "beta": 109.33}, "sites": [["Sc", "4g", 0.2356, 0.1183, 0.0018], ["Sc", "4g", 0.239, 0.3598, 0.4861], ["Si", "2e", 0, 0.1218, 0.25], ["Se", "2e", 0, 0.6213, 0.25], ["Se", "2f", 0.5, 0.3799, 0.25], ["Se", "2f", 0.5, 0.8732, 0.25]], "relaxed_in": "r²SCAN", "starting_structure": "a guess, made by putting other elements into another crystal's structure, and relaxing or resizing it with learned potentials"}, "values": {"mean_charges_e": {"Sc": 1.61, "Si": -2.04, "Se": -1.46}, "mean_basin_volumes_Å3": {"Sc": 11.5, "Si": 29.8, "Se": 29.5}}, "ground_state": {"method": "r²SCAN", "program": "our DFT code", "energy_above_hull_meV_per_atom": 0, "magnetic_order": "none"}, "notes_on_the_results": {"notes": ["The remaining notes are on the crystal's structure and ground state.", "Learned potentials relaxed some other structures of this formula and put them higher, and DFT didn't calculate them, so one may still be lower."]}, "run_times": {"this_property": ["Our DFT code, r²SCAN single point with Bader charges (16 atoms, 300 k-points): 31 s on 16 vCPUs (AMD EPYC)."]}}